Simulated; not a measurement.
{"formula": "FrBeCl3", "space_group": "C2/m", "property": "orbital make-up of the electronic states", "method": {"name": "r²SCAN+rVV10, with Löwdin's projections of the states", "program": "our DFT code", "known_error": "In our tests on 61 crystals, our DFT code and VASP agreed within 0.05 eV on a centre and 1 point on a share nine times in ten, but another choice of orbitals often changes a share by 10 to 60% of itself, and typically moves a centre by 0.1 eV, or by 0.3 for an early metal's d and 0.7 for a metal's p."}, "notes": ["Our DFT code projects the states on free atoms' orbitals, made orthogonal by Löwdin's method, and our own script averages over energy, so counts and shares are approximate.", "A shell's centre is the mean energy of the middle 80% of its filled states, over all its element's atoms, and its marks are the means around their 10% and 90% points. Its count includes its share of the bonds, so a formally empty shell has one too.", "Energies are from the valence-band top, and states are counted down to −17 eV. A shell may have gaps between its marks, so its centre is a mean and needn't be a level. Weight in a distant band can pull a mark far out, and the centre too.", "The shares of the highest filled and the lowest empty state are means over any states that are degenerate with them. Those within 0.3 eV can differ, since a flatter band nearby can outweigh that state.", "The values leave out spin–orbit coupling.", "The remaining notes are on the crystal's structure and ground state.", "Nearly all the compounds of Fr from which the hull is built are copies of like elements' compounds, so a missing competing phase is likelier than usual.", "The gap of a halide in r²SCAN+rVV10 is typically 25 to 35% too narrow, by our tests."], "caution": "Some of these results are doubtful; see the notes after them.", "structure": {"cell": {"a": 11.252, "b": 9.03, "c": 5.643, "beta": 89.04}, "sites": [["Fr", "4i", 0.1767, 0, 0.7074], ["Be", "4g", 0, 0.3466, 0], ["Cl", "4i", 0.3979, 0, 0.1917], ["Cl", "8j", 0.0994, 0.2252, 0.211]], "relaxed_in": "r²SCAN+rVV10", "starting_structure": "a guess, made by putting other elements into another crystal's structure, with its cell estimated from like compounds, by learned potentials and a fit to DFT's volumes"}, "values": {"filled_shells": {"Cl 3p": {"electrons_per_atom": 5.5, "centre_eV": -1.21, "lower_mark_eV": -3.3, "upper_mark_eV": -0.2}}, "shares_within_0.3_eV_of_the_valence_band_top_percent": {"Cl 3p": 98, "the rest": 2}, "shares_within_0.3_eV_of_the_conduction_band_bottom_percent": {"Cl 3p": 2, "the rest": 98}, "shares_of_the_highest_filled_state_percent": {"Cl 3p": 98, "the rest": 2}, "shares_of_the_lowest_empty_state_percent": {"the rest": 100}}, "ground_state": {"method": "r²SCAN+rVV10", "program": "our DFT code", "energy_above_hull_meV_per_atom": 0, "magnetic_order": "none"}, "notes_on_the_results": {"notes": ["The rest of the states lies in shells that aren't named, such as most elements' outer s, or in no orbital, as between the atoms. At the conduction-band bottom it is so large that the named shells are a poor description. Most metals' empty p shells aren't projected on, so their neighbours' counts and shares take in part of that weight."]}, "run_times": {"this_property": ["Our DFT code, r²SCAN+rVV10 single point with density of states (10 atoms, 80 k-points, 640-point k-mesh for the density of states): 37 s on 16 vCPUs (Intel Xeon)."]}}